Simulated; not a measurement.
{"formula": "LaMn6As4", "space_group": "P-6m2", "property": "plasma frequency and Fermi velocity", "method": {"name": "r²SCAN", "program": "The DFT code and BoltzTraP2 26.3.1", "known_error": "In our tests on 28 metals, its plasma frequencies missed the measured ones by 13% in the median and were mostly too high, most of all in the magnets Fe and FeSn, at 1.7 and 2.6 times the measured."}, "notes": ["BoltzTraP2 interpolated the bands from 189 irreducible k-points. The sums over the Fermi surface are at 300 K, without spin–orbit coupling, averaged over magnetic domains. The plasma frequency is Drude's, unscreened. All electrons are taken to have one mean free path λ, which isn't calculated. Correlations that make electrons heavier are left out.", "These are the figures of the magnetic order that is given, and can change much with that order.", "The remaining notes are on the crystal's structure and ground state.", "r²SCAN can give a metal moments that are too large, or that the real one lacks, and can choose the wrong order.", "r²SCAN's large moments on Mn made several metals' volumes over 5% too large in our tests."], "caution": "The crystal's structure or ground state is in some doubt; see the notes after the results.", "values": {"plasma_frequency_eV": 1.84, "rms_fermi_velocity_1e5_m_per_s": 2.46, "resistivity_times_mean_free_path_1e-16_ohm_m2": 37.6, "lowest_plasma_frequency_eV": 1.47, "highest_plasma_frequency_eV": 2.42, "resistivity_times_mean_free_path_along_best_axis_1e-16_ohm_m2": 22.5, "resistivity_times_mean_free_path_along_worst_axis_1e-16_ohm_m2": 56.4, "spin_polarisation_of_current_percent": 12}, "structure": {"cell": {"a": 7.537, "c": 3.919}, "sites": [["La", "1a", 0, 0, 0], ["Mn", "3j", 0.5378, 0.4622, 0], ["Mn", "3k", 0.2071, 0.7929, 0.5], ["As", "1c", "1/3", "2/3", 0], ["As", "3k", 0.8195, 0.1805, 0.5]], "relaxed_in": "r²SCAN", "starting_structure": "a guess, made by putting other elements into a known structure and scaling its cell"}, "ground_state": {"method": "r²SCAN", "program": "dft", "energy_above_hull_meV_per_atom": 94, "magnetic_order": "ferrimagnetic"}, "notes_on_the_results": {"notes": ["The plasma frequency is 1.47 eV in the ab plane and 2.42 along c, with a root mean square of 1.84.", "The resistivity times λ is 56.4 × 10⁻¹⁶ Ω m² in the ab plane and 22.5 along c, with a harmonic mean of 37.6.", "The mean plasma frequency is 1.37 eV for the majority spin and 1.22 eV for the minority spin, which add in squares. In these sums the two spins have 0.20 and 0.17 states per eV and atom, with root-mean-square velocities of 2.50 and 2.40 × 10⁵ m/s. With one relaxation time, the current's spin polarisation is 12%, in favour of the majority spin.", "The remaining notes are on the crystal's structure and ground state.", "A non-collinear magnetic order, of which none was calculated, is likely to be lower.", "In its magnetic order, a distortion strains the crystal by up to 0.4% and shifts atoms by up to 0.03 Å, which is averaged out in the structure that is given."]}, "run_times": {"this_property": ["r²SCAN single point with band energies, 3 runs (11 atoms, 480 k-points, spin-polarised): from 31 s (bands at 73 k-points) to 79 s (bands at 320 k-points) on 16 vCPUs (AMD EPYC), summing to 2.6 min.", "BoltzTraP2, band interpolation and Boltzmann transport, 2 runs (11 atoms, 10 bands): 3 s (73 irreducible k-points) and 4 s (189 irreducible k-points) on 4 vCPUs (AMD EPYC).", "Together these used 42 vCPU-minutes."]}}